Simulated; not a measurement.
{"formula": "CaPt5P", "space_group": "P4/mmm", "property": "plasma frequency and Fermi velocity", "method": {"name": "r²SCAN", "program": "The DFT code and BoltzTraP2 26.3.1", "known_error": "In our tests on 28 metals, its plasma frequencies missed the measured ones by 13% in the median and were mostly too high, most of all in the magnets Fe and FeSn, at 1.7 and 2.6 times the measured."}, "notes": ["BoltzTraP2 interpolated the bands from 1092 irreducible k-points. The sums over the Fermi surface are at 300 K, without spin–orbit coupling. The plasma frequency is Drude's, unscreened. All electrons are taken to have one mean free path λ, which isn't calculated. Correlations that make electrons heavier are left out."], "structure": {"cell": {"a": 3.969, "c": 7.157}, "sites": [["Ca", "1a", 0, 0, 0], ["Pt", "1c", 0.5, 0.5, 0], ["Pt", "4i", 0, 0.5, 0.3008], ["P", "1d", 0.5, 0.5, 0.5]], "relaxed_in": "r²SCAN", "starting_structure": "a guess, made by putting other elements into another crystal's structure, and relaxing or resizing it with learned potentials"}, "values": {"plasma_frequency_eV": 4.41, "rms_fermi_velocity_1e5_m_per_s": 6.0, "resistivity_times_mean_free_path_1e-16_ohm_m2": 17.1, "lowest_plasma_frequency_eV": 4.1, "highest_plasma_frequency_eV": 4.55, "resistivity_times_mean_free_path_along_best_axis_1e-16_ohm_m2": 16.0, "resistivity_times_mean_free_path_along_worst_axis_1e-16_ohm_m2": 19.8}, "ground_state": {"method": "r²SCAN", "program": "dft", "energy_above_hull_meV_per_atom": 85, "magnetic_order": "none"}, "notes_on_the_results": {"notes": ["The plasma frequency is 4.55 eV in the ab plane and 4.10 along c, with a root mean square of 4.41. On their own k-mesh, these sums have 0.33 states per eV and atom at the Fermi level.", "The resistivity times λ is 16.0 × 10⁻¹⁶ Ω m² in the ab plane and 19.8 along c, with a harmonic mean of 17.1."]}, "run_times": {"this_property": ["r²SCAN single point with band energies, 2 runs (7 atoms, 384 k-points): 14 s (bands at 75 k-points) and 15 s (bands at 175 k-points) on 4 vCPUs (AMD EPYC).", "r²SCAN single point with band energies, 5 runs (7 atoms, 384 k-points): from 8 s (bands at 320 k-points) to 15 s (bands at 1,092 k-points) on 16 vCPUs (AMD EPYC), summing to 50 s.", "BoltzTraP2, band interpolation and Boltzmann transport, 4 runs (7 atoms, 5 bands): from 6 s (75 irreducible k-points) to 13 s (1,092 irreducible k-points) on 4 vCPUs (Intel Xeon), summing to 36 s.", "Together these used 18 vCPU-minutes."]}}